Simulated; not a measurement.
{"reaction": "PtCl2(CO)2 + PH3 → Pt(PH2)Cl(CO)2 + HCl", "what": "Protolysis in the gas: the PH2 of PH3 takes the place of Cl on Pt, and that leaves with its H.", "about": "One reaction of two uncharged molecules in the gas. The first is a precursor for atomic layer or chemical vapour deposition, a fragment of one or the product of its earlier exchanges, and the other a co-reactant, etchant, by-product or radical that it may meet. Such reactions run where doses overlap, and are only analogues of those on a surface. The reaction was listed by rule, so the same pair may react faster in another way, and its molecules may never have been made. Each is taken as a monomer, though some, such as BH3 and many of Al's, dimerise. Formulas show which atoms are joined, and no multiple bonds.", "method": {"program": "PySCF 2.15.1, in Gaussian basis sets with density fitting. Elements beyond Kr have scalar-relativistic core potentials, and lighter ones no relativity.", "search": "The learned potential OrbMol-v2 searched each molecule's shapes, conformers and spins. It sought the path from random guesses with the bonds half made, and by drawing the free molecules together, and followed each saddle down on both sides. Isomers of one complex are taken to interconvert freely.", "structures": "The lowest few forms of each molecule and the lowest path's saddles were relaxed in ωB97X-D3(BJ), in def2-TZVP with def2-SVP on C and H. So were that path's intermediates, and the reactants' complex and the deepest one where the potential binds them by over 34 kJ/mol, in one whole spin. That functional also gave the harmonic vibrations (by finite differences), the dipoles, the Mayer bond orders and the Hirshfeld charges, whose free atoms are spherical, spin-restricted Hartree–Fock ones.", "energies": "Single points on those structures in def2-TZVPD, with no counterpoise correction. ωB97M-V is the main method, and each molecule has the spin that is lowest in it. Open shells are unrestricted, and so is a singlet saddle, pair's complex or molecule with a partly filled d shell, where ωB97X-D3(BJ) finds that lower. Those states were tested for stability only in that functional, from which the others start. The d⁰ molecules of Cr, Ru and Os were tested too, unless a doubt says otherwise, but are taken as open shells only where all four functionals prefer that by 8 kJ/mol or more, since exact exchange favours it. Other singlet molecules are restricted and untested. r²SCAN has no exact exchange, and usually puts barriers too low. Spin–orbit coupling is left out, but for the levels of free O, OH and halogen atoms, which are from separate first-order PBE0 runs in our DFT code.", "CCSD(T)": "On restricted Hartree–Fock orbitals with a frozen core, in def2-TZVPP, plus MP2's change on going to def2-QZVPP. It isn't extrapolated to a complete basis. Transition metals' outer s and p shells, and the d shells of Ga to Br and In to I, are correlated in these valence bases with no counterpoise correction, which overbinds their saddles and complexes (by up to 26 kJ/mol, or 39%, in a few tests in MP2).", "thermal_terms": "Ideal gases at 1 bar, of rigid rotors with unscaled harmonic vibrations, each in one conformer. The entropy of modes under about 100 cm⁻¹ is damped by Grimme's formula. All the methods share these terms."}, "known_errors": ["Against measurements on small molecules, ωB97M-V missed three of our five marks. Its reaction enthalpies are off by 7 kJ/mol on average (8%) in 27 cases with no transition metal, which passed, and by 20 (24%) in 14 with one, which missed. Its 16 rates of abstraction are off threefold on average, which passed. Its 12 other rates are off twentyfold, and their changes between like cases by 106%, which missed. The worst are its only two of transition metals: Ti(NMe2)4 with NH3 is ten million times too slow, for no known reason, and Fe(CO)4 with H2, which changes spin, 20,000 times too fast. Its 20 activation energies are off by 7 kJ/mol (42%), which missed. In that order CCSD(T), which lacks that Ti case, is off by 6%, 16%, elevenfold, eightfold and 21%. Four more cases have no calculated rate. Nearly all the rates are of silanes and germanes, and none is of Mo, W, Ru, Rh or Ir, nor of an exchange between centres, a silylation, an addition to an oxo or a transfer of O.", "In 47 random cases with a rate, most of them small, a separate search from other random starts gave one over ten times higher in 1 (2%), by 300,000 times, and over ten times lower in 2.", "DFT refines only the potential's lowest saddle for a stage, unless that fails. "], "molecules": {"PtCl2(CO)2": {"spin": "singlet", "reacting_bonds": ["Pt–Cl 2.28 Å, order 0.81"], "charges_e": ["Pt +0.33"], "dipole_D": 5.68, "symmetry_number": 2}, "PH3": {"spin": "singlet", "reacting_bonds": ["H–P 1.42 Å, order 0.98"], "dipole_D": 0.72, "symmetry_number": 3}, "Pt(PH2)Cl(CO)2": {"spin": "singlet", "reacting_bonds": ["Pt–P 2.34 Å, order 0.90"], "charges_e": ["Pt +0.25"], "dipole_D": 4.31, "symmetry_number": 1}, "HCl": {"spin": "singlet", "reacting_bonds": ["H–Cl 1.28 Å, order 0.99"], "dipole_D": 1.26, "symmetry_number": 1}}, "reaction_enthalpy_at_298_K_kJ_mol": {"ωB97M-V": -8.2, "PW6B95-D3(BJ)": -6.4, "PBE0-D3(BJ)": -9.3, "r²SCAN-D4": -2.4, "CCSD(T)": -9.6, "range": "7.2 kJ/mol, of values near zero", "signs": "agree"}, "of_which_zero_point_kJ_mol": -2.0, "reaction_entropy_at_298_K_J_mol_K": 6.3, "ωB97M-V_reaction_free_energy_at_1_bar_kJ_mol": {"100 °C": -10.4, "200 °C": -11.1, "300 °C": -11.9, "400 °C": -12.8}, "paths": [{"whole_spin": "singlet", "tries": 216, "path": "The lowest found, which DFT didn't confirm whole, so it has no rate. A lower one may exist.", "stages": [{"no_saddle_in_DFT": "The potential has one between the reactants' complex and an intermediate that of the reacting bonds has only the old H–P and the new Pt–P. DFT converged one from it, but its descents didn't reach those minima.", "electronic_energy_of_the_potentials_saddle_over_the_free_reactants_kJ_mol": {"ωB97M-V": 15.8, "PBE0-D3(BJ)": 5.7, "r²SCAN-D4": 9.0, "range": "10.1 kJ/mol, 99% of their mean size", "signs": "agree"}}, {"no_saddle_in_DFT": "The potential has one between an intermediate that of the reacting bonds has only the old H–P and the new Pt–P and the products' complex. DFT converged one from it, but its descents didn't reach those minima.", "electronic_energy_of_the_potentials_saddle_over_the_free_reactants_kJ_mol": {"ωB97M-V": 67.3, "PW6B95-D3(BJ)": 66.2, "PBE0-D3(BJ)": 54.1, "r²SCAN-D4": 61.7, "range": "13.2 kJ/mol, 21% of their mean size", "signs": "agree"}}]}], "run_times": ["search over shapes, conformers and spins, with the learned potential OrbMol-v2, 4 runs (2 to 9 atoms): 10 to 39 s each on 4 vCPUs (AMD EPYC, Intel Xeon).", "ωB97X-D3(BJ) relaxations and vibrations, and single points in four functionals, in PySCF (7 atoms): 2,332 s on 16 vCPUs (AMD EPYC).", "ωB97X-D3(BJ) relaxations and vibrations, and single points in four functionals, in PySCF, 2 runs (2 to 4 atoms): 8 to 21 s each on 4 vCPUs (AMD EPYC).", "ωB97X-D3(BJ) relaxations and vibrations, and single points in four functionals, in PySCF (9 atoms): 810 s on 8 vCPUs (AMD EPYC).", "search for a reaction's path, with the learned potential OrbMol-v2, 2 runs (11 atoms): 326 to 720 s each on 16 vCPUs (AMD EPYC).", "ωB97X-D3(BJ) saddle search and vibrations, and single points in four functionals, in PySCF, 2 runs (11 atoms): 3,755 to 6,137 s each on 8 vCPUs (AMD EPYC).", "ωB97X-D3(BJ) relaxation of a complex, in PySCF (11 atoms): 1,120 s on 8 vCPUs (AMD EPYC).", "CCSD(T) in a triple-zeta basis, and MP2 in that and a quadruple-zeta one, in PySCF, 2 runs (7 to 9 atoms): 822 to 1,787 s each on 16 vCPUs (AMD EPYC).", "CCSD(T) in a triple-zeta basis, and MP2 in that and a quadruple-zeta one, in PySCF, 2 runs (2 to 4 atoms): 4 to 7 s each on 4 vCPUs (AMD EPYC)."]}